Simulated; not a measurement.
{"series": "Ordered monolayers: R = phenyl; bare Au(111); 4.58 molecules per nm²", "what_changes": "the head", "about": "These values are gathered from the members' own records, and the series may have further members that aren't given here. A pair of members is compared in the methods that have both. The methods disagree on it if two put it in opposite orders, each by more than any stated margin, and it's otherwise too close to tell if one is within that margin. Signs are counted likewise. A percentage is null where the mean size is within the margin. Agreement between methods doesn't show that they're right.", "quantities": [{"quantity": "the energy of the equation, per molecule, in eV", "methods_and_checks": ["Plane-wave PAW DFT in VASP 6.6.1, at 0 K with no vibrations. rev-vdW-DF2 relaxed the structures, and r²SCAN+rVV10, optB88-vdW and BEEF-vdW are single points on those. These calculations missed our marks against measured monolayers, as their changes of work function are off by 69 to 87%, mostly too negative, and their energies are unchecked. A second, harder search of 55 random layers found a packing over 0.1 eV lower for 3 of them, by up to 0.3 eV (16%). It moved their changes of work function, which depend strongly on the packing, by about 0.14 eV (12%) on average, and by up to 1.6 eV."], "members": [{"member": "R–COOH → RCOO* + ½ H₂", "rev-vdW-DF2": -0.11, "r²SCAN+rVV10": -0.22, "optB88-vdW": -0.31, "BEEF-vdW": 0.23}, {"member": "R–C≡CH → RCC* + ½ H₂", "rev-vdW-DF2": -0.25, "r²SCAN+rVV10": -0.34, "optB88-vdW": -0.29, "BEEF-vdW": 0.29}, {"member": "R–NH₂ → RNH₂*", "note": "No molecule has a bond to the face, going by distances."}, {"member": "R–OH → RO* + ½ H₂", "rev-vdW-DF2": 0.45, "r²SCAN+rVV10": 0.38, "optB88-vdW": 0.28, "BEEF-vdW": 0.78}, {"member": "R–PO(OH)₂ → RPO₃* + H₂", "r²SCAN+rVV10": 0.78, "optB88-vdW": 0.64, "BEEF-vdW": 1.49}, {"member": "R–PO(OH)₂ → RPO₃H* + ½ H₂", "rev-vdW-DF2": -0.87, "r²SCAN+rVV10": -1.06, "optB88-vdW": -1.1, "BEEF-vdW": -0.26}, {"member": "R–SO₃H → RSO₃* + ½ H₂", "rev-vdW-DF2": -0.52, "r²SCAN+rVV10": -0.73, "optB88-vdW": -0.75, "BEEF-vdW": -0.08}]}, {"quantity": "the change of work function, in eV", "methods_and_checks": ["Plane-wave PAW DFT in VASP 6.6.1, at 0 K with no vibrations. rev-vdW-DF2 relaxed the structures, and r²SCAN+rVV10, optB88-vdW and BEEF-vdW are single points on those. These calculations missed our marks against measured monolayers, as their changes of work function are off by 69 to 87%, mostly too negative, and their energies are unchecked. A second, harder search of 55 random layers found a packing over 0.1 eV lower for 3 of them, by up to 0.3 eV (16%). It moved their changes of work function, which depend strongly on the packing, by about 0.14 eV (12%) on average, and by up to 1.6 eV."], "members": [{"member": "R–COOH → RCOO* + ½ H₂", "rev-vdW-DF2": -1.09, "r²SCAN+rVV10": -0.96, "optB88-vdW": -1.07, "BEEF-vdW": -0.85}, {"member": "R–C≡CH → RCC* + ½ H₂", "rev-vdW-DF2": -2.05, "r²SCAN+rVV10": -2.0, "optB88-vdW": -2.01, "BEEF-vdW": -1.85}, {"member": "R–NH₂ → RNH₂*", "note": "No molecule has a bond to the face, going by distances."}, {"member": "R–OH → RO* + ½ H₂", "rev-vdW-DF2": -0.66, "r²SCAN+rVV10": -0.47, "optB88-vdW": -0.58, "BEEF-vdW": -0.41}, {"member": "R–PO(OH)₂ → RPO₃* + H₂", "rev-vdW-DF2": -0.22, "r²SCAN+rVV10": 0.08, "optB88-vdW": -0.16, "BEEF-vdW": 0.08}, {"member": "R–PO(OH)₂ → RPO₃H* + ½ H₂", "rev-vdW-DF2": -1.28, "r²SCAN+rVV10": -1.13, "optB88-vdW": -1.21, "BEEF-vdW": -1.03}, {"member": "R–SO₃H → RSO₃* + ½ H₂", "rev-vdW-DF2": -1.65, "r²SCAN+rVV10": -1.52, "optB88-vdW": -1.6, "BEEF-vdW": -1.39}]}]}